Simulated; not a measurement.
{"property": "segregation of a dopant, solute or vacancy to a planar fault", "host": "TiN", "host_structure": "rock-salt", "fault": "top of the slip by 1/2[1 -1 0] on (1 1 0)", "guest": "Sc on a site of Ti", "series": ["Guests on sites of Ti at the top of the slip by 1/2[1 -1 0] on (1 1 0) in rock-salt TiN"], "definition": "A segregation energy is that of the cell with the guest at a site, less that with it at the reference, 11.4 Å from the fault's middle. A negative one means that the fault binds the guest. The crystal has slipped by 0.50 of the vector, where its energy is highest, so a negative one lowers the barrier to slip.", "method": "r²SCAN, with plane waves and PAW, in a fixed periodic cell of 120 sites, in which the faults lie 23 Å apart and the guest 7.3 Å from its images. The learned potential PET-MAD, which knows no charge, relaxed 15 starts, with the guest or its neighbours pushed off each site. r²SCAN relaxed every atom, from each ideal site, keeping each start's symmetry, with each atomic plane's centre held sideways. The plane waves faded out smoothly about a cutoff of 510 eV, with Gaussian smearing of 0.2 eV, and energies are taken to zero width. It was relaxed on 4×4×1 k-points, and its energy is on 10×10×2. The DFT code's search for lower electronic states ran on each final structure, on the coarser mesh, and included magnetic ones. PBEsol and RPBE repeated the main sites as single points on r²SCAN's structures, at 480 and 480 eV. The structures were scaled by 0.993 for PBEsol and 1.010 for RPBE, which brings the pure host to that functional's own volume. There is no spin–orbit coupling, and no vibration or temperature. Neighbours are listed out to 2.58 Å, or to 1.22 times the nearest one's distance if that is more.", "known_errors": "These segregation energies haven't been checked against measurements. Wider or longer cells, or denser k-meshes, moved the energies of ten substitutional solutes in nonmagnetic elemental metals by 0.005 eV (5%) on average, and at most by 0.02. Larger cells weren't tried in compounds. A search with three times the starts and no symmetry changed one of 13 cases drawn at random, none of them an interstitial, by over 0.01 eV. That was Ni in TiN, by 0.06, which can leave its site in several directions. A metal's expansion is an estimate, corrected by the finer mesh's stress and a guessed stiffness, and can differ by 0.05 Å from its relaxed structure's.", "segregation_energy_on_the_site_nearest_the_fault's_middle_eV": {"r2SCAN": 0.202, "PBEsol": 0.176, "RPBE": 0.186}, "agreement": "The methods agree on the sign. They span 0.026, or 14% of their mean size.", "lowest_site_near_the_fault": {"height_ang": 3.91, "segregation_energy_eV": {"r2SCAN": 0.042, "PBEsol": 0.038, "RPBE": 0.039}}, "sites": [{"height_ang": 1.0, "segregation_energy_eV": {"r2SCAN": 0.202, "PBEsol": 0.176, "RPBE": 0.186}, "r2SCAN": {"without_the_guest": {"neighbours_ang": "1 N at 1.997, 2 N at 2.047, 2 N at 2.116", "bader_charge_e": 1.76}, "neighbours_ang": "1 N at 2.047, 2 N at 2.123, 2 N at 2.155", "move_off_the_site_ang": 0.05, "bader_charge_e": 1.73, "segregation_on_the_coarser_mesh_eV": 0.197}}, {"height_ang": 2.41, "segregation_energy_eV": {"r2SCAN": 0.092, "PBEsol": 0.084, "RPBE": 0.086}, "r2SCAN": {"without_the_guest": {"neighbours_ang": "2 N at 2.065, 2 N at 2.116, 2 N at 2.128", "bader_charge_e": 1.86}, "neighbours_ang": "2 N at 2.129, 2 N at 2.144, 2 N at 2.183", "move_off_the_site_ang": 0.03, "bader_charge_e": 1.78, "segregation_on_the_coarser_mesh_eV": 0.085}}, {"height_ang": 3.91, "segregation_energy_eV": {"r2SCAN": 0.042, "PBEsol": 0.038, "RPBE": 0.039}, "r2SCAN": {"without_the_guest": {"neighbours_ang": "2 N at 2.116, 4 N at 2.124", "bader_charge_e": 1.81}, "neighbours_ang": "2 N at 2.150, 2 N at 2.158, 2 N at 2.181", "move_off_the_site_ang": 0.02, "bader_charge_e": 1.76, "segregation_on_the_coarser_mesh_eV": 0.04}}, {"height_ang": 9.9, "segregation_energy_eV": {"r2SCAN": 0.008}, "r2SCAN": {"without_the_guest": {"neighbours_ang": "6 N at 2.116", "bader_charge_e": 1.83}, "neighbours_ang": "2 N at 2.150, 4 N at 2.160", "move_off_the_site_ang": 0.0, "bader_charge_e": 1.78, "segregation_on_the_coarser_mesh_eV": 0.004}}, {"height_ang": 11.39, "role": "the reference", "stands_at_eV": 0.0, "r2SCAN": {"without_the_guest": {"neighbours_ang": "6 N at 2.116", "bader_charge_e": 1.83}, "neighbours_ang": "2 N at 2.149, 4 N at 2.160", "move_off_the_site_ang": 0.0, "bader_charge_e": 1.78}}], "relaxation_volume_at_the_reference_from_the_cell's_pressure_r2SCAN_ang3": 3.2, "clean_fault_r2SCAN": {"energy_mJ_per_m2": 1446, "expansion_along_the_normal_ang": 0.37, "volume_for_each_site_ang3": 9.63}, "perfect_crystal_r2SCAN": {"space_group": "Fm-3m (225)", "unstrained_cell_to_which_the_indices_refer": {"a_ang": 4.232, "b_ang": 4.232, "c_ang": 4.232, "alpha": 90.0, "beta": 90.0, "gamma": 90.0}, "bulk_modulus_at_fixed_shape_and_sites_GPa": 296}, "structures_r2SCAN": {"about": "The atoms are those nearest the guest, in Å from it, with z along the fault's normal.", "cell_ang": [[5.985, -4.232, 0.0], [5.985, 4.232, 0.0], [0.0, -2.116, 22.804]], "at_a_height_of_1.0_ang": ["Sc 0.000 0.000 0.000", "N 0.000 -0.001 -2.047", "N -1.529 0.000 1.473", "N 1.529 0.000 1.473", "N 0.000 2.155 0.021", "N 0.000 -2.154 0.022", "Ti 0.000 -2.158 -1.994", "Ti 0.000 2.159 -1.994", "Ti 0.000 0.000 2.977", "Ti -1.499 2.130 1.469", "Ti 1.499 2.130 1.469", "Ti -1.499 -2.130 1.469", "Ti 1.499 -2.130 1.469", "Ti 3.020 0.000 0.059", "Ti -3.020 0.000 0.059", "N 2.982 0.000 -1.939", "N -2.982 0.000 -1.939", "N 0.000 -2.116 2.976", "N 0.000 2.116 2.976", "N -2.992 -2.116 0.036", "N 2.992 -2.116 0.036", "Ti -1.498 0.000 -3.383", "Ti 1.498 0.000 -3.383"], "at_the_reference": ["Sc 0.000 0.000 0.000", "N 0.000 -2.149 0.000", "N 0.000 2.149 0.000", "N 1.526 0.000 -1.529", "N -1.526 0.000 1.529", "N 1.526 0.000 1.529", "N -1.526 0.000 -1.529", "Ti 3.009 0.000 0.000", "Ti -3.009 0.000 0.000", "Ti 1.506 -2.131 1.508", "Ti 1.506 -2.131 -1.508", "Ti -1.506 2.131 1.508", "Ti -1.506 2.131 -1.508", "Ti 1.506 2.131 1.508", "Ti 1.506 2.131 -1.508", "Ti -1.506 -2.131 1.508", "Ti -1.506 -2.131 -1.508", "Ti 0.000 0.000 -3.026", "Ti 0.000 0.000 3.026", "N -2.993 2.116 0.000", "N 2.993 2.116 0.000", "N 0.000 -2.118 3.001", "N 0.000 -2.118 -3.001", "N 0.000 2.118 3.001", "N 0.000 2.118 -3.001"]}, "run_times": ["r²SCAN relaxation of the perfect crystal, in the DFT code (2 atoms): 21 s on 8 vCPUs (AMD EPYC).", "r²SCAN single points of the perfect crystal, in the DFT code (30 atoms): 442 s on 8 vCPUs (AMD EPYC).", "r²SCAN relaxations and single points along a slip, in the DFT code, 6 runs (30 atoms): 153 to 212 s each on 16 vCPUs (AMD EPYC).", "a search of a guest's sites and forms on the learned potential PET-MAD (120 atoms): 46 s on 16 vCPUs (AMD EPYC).", "r²SCAN runs of the wide cell without a guest, in the DFT code, 2 runs (120 atoms): 190 to 891 s each on 16 vCPUs (AMD EPYC, AMD EPYC 9755).", "r²SCAN relaxation and single point of a guest at one site, in the DFT code, 5 runs (120 atoms): 916 to 3,421 s each on 16 vCPUs (AMD EPYC, Intel Xeon).", "PBEsol search for the perfect crystal's volume, in the DFT code (2 atoms): 8 s on 8 vCPUs (AMD EPYC).", "PBEsol single points on r²SCAN's structures, in the DFT code, 4 runs (120 atoms): 383 to 803 s each on 16 vCPUs (AMD EPYC 9755, Intel Xeon 6975P-C).", "RPBE search for the perfect crystal's volume, in the DFT code (2 atoms): 6 s on 8 vCPUs (AMD EPYC).", "RPBE single points on r²SCAN's structures, in the DFT code, 4 runs (120 atoms): 527 to 1,314 s each on 16 vCPUs (Intel Xeon 6975P-C, Intel Xeon Platinum 8124M, Intel Xeon Platinum 8488C)."]}